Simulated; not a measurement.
{"material": "Cmcm MgTi₂O₅(110) on Pnma YScO₃(110)", "family": "junctions of semiconductors and insulators", "design": {"substrate": "YScO3", "film": "MgTi2O5", "fit": 1}, "method": "One abrupt interface between two stoichiometric slabs in vacuum, at 0 K, with the film strained to the substrate. Indices are on the axes of each space group's standard setting. Each crystal was relaxed beforehand in r²SCAN+rVV10 in VASP. The learned potential PET-MAD ranked its faces and endings, and with D3 chose the arrangement, and but for magnetic metals and some other magnets set the film's thinning and inner displacements and each slab's far face, which DFT holds as they are. r²SCAN+rVV10 in our DFT code (PAW, 480 eV, dipole correction) relaxed up to 6 Å on each side of the interface, and the same atoms of each slab alone, for up to three pairs of endings. The values are those of the pair with the highest work of separation less the cost of its two cuts, which is the potential's less what the bare slabs gain in DFT. Band edges are those of the unstrained bulk crystals in HSE06, plus any spin–orbit shift from r²SCAN in VASP, lined up by the atoms' potentials in each slab's middle, and followed to the interface along any field there.", "check_against_measurements": {"summary": "The valence offsets were compared with published measurements on 103 pairs, whatever face was measured, and the conduction offsets on 40, many of them derived from measured gaps. They were 0.91 and 0.93 eV off (root mean square). Half of the valence offsets were within 0.38 eV, but 19 missed by over 1 eV, and the worst by 3.9 eV. Sorted afterwards, those with a face that is said to be made neutral by a partly filled plane, or with a warning of a field, did no better than predicting no change, and those with a gap of over 6 eV were about 1.2 eV off. The work and the dipole are unchecked. About a fifth of the library was added after this comparison: most of its magnets, ordered alloys and semimetals, every crystal of over 24 atoms, and those with Pr, Nd or a noble gas.", "properties": {"valence offset": {"bar": "missed, with a mean error in a change of 0.92 eV, against a bar of 0.35 and 1.76 for predicting no change", "least_change_taken_as_resolved": "0.95 eV"}, "conduction offset": {"bar": "missed, with a mean error in a change of 0.70 eV, against a bar of 0.35 and 1.42 for predicting no change", "least_change_taken_as_resolved": "0.95 eV"}}}, "known_limit": "Our DFT code often warns that a k-mesh, which is shifted off Γ, lacks the crystal's symmetry. For 107 bulk crystals with that warning, the HSE06 gaps were within 0.1 eV of VASP's. Its effect on the slabs is untested.", "warnings": ["Nothing tests how far the two crystals would react in time, or whether this interface could be grown. Other faces, endings or oxygen contents can give very different values."], "caution": "Some of these results are doubtful; see the notes after them.", "substrate": {"formula": "YScO3", "space_group": "Pnma", "lattice_lengths_A": [5.715, 7.888, 5.417], "face": "(110)", "cells_in_the_ending": 1, "outer_planes_before_relaxing": "Y, O₂ at 0.5 Å, O at 0.9 Å, Sc₂ at 1.5 Å (the cut goes through a plane of YO₃, and leaves it partly filled, with O₂)", "on_the_relaxed_bare_face": "each element's outermost atom lies at a depth of 0.0 Å for Y, 0.1 Å for O and 1.2 Å for Sc", "hse06_gap_eV": 6.3, "r2scan_rvv10_gap_without_spin_orbit_coupling_eV": 5.03, "spin_orbit_coupling_included": true, "bare_ionisation_energy_eV": 5.86, "bare_electron_affinity_eV": -0.44}, "film": {"formula": "MgTi2O5", "space_group": "Cmcm", "lattice_lengths_A": [3.732, 9.705, 9.969], "face": "(110)", "cells_in_the_ending": 1, "outer_planes_before_relaxing": "O₂, MgTi₂O at 0.5 Å, O₂ at 0.9 Å, O₂ at 1.3 Å", "on_the_relaxed_bare_face": "each element's outermost atom lies at a depth of 0.0 Å for O, 0.4 Å for Mg and 0.7 Å for Ti", "note": "The lattice lengths are the unstrained crystal's, and the bare levels the strained film's.", "hse06_gap_eV": 4.45, "r2scan_rvv10_gap_without_spin_orbit_coupling_eV": 3.23, "spin_orbit_coupling_included": false, "bare_ionisation_energy_eV": 7.88, "bare_electron_affinity_eV": 3.43}, "fit": "1 cell of MgTi₂O₅(110) on 1 of YScO₃(110), with [1-10] along [001], in 52.8 Å² and 176 atoms; the film is strained by +4.2% and −2.3% in the plane and −1.2% along its normal", "values": {"valence_offset_eV": -0.56, "conduction_offset_eV": -2.41, "work_of_separation_J_per_m2": 1.62, "shortest_distance_across_A": 1.78, "interface_dipole_eV": 1.47, "alignment": "staggered (type II), with the lower conduction edge in MgTi₂O₅ and the higher valence edge in YScO₃"}, "standard_errors": {}, "definitions": {"valence_offset_eV": "The film's valence edge less the substrate's.", "conduction_offset_eV": "The film's conduction edge less the substrate's.", "work_of_separation_J_per_m2": "The energy to part the interface into two relaxed slabs, with the film still strained.", "shortest_distance_across_A": "The shortest distance between an atom of the substrate and one of the film.", "interface_dipole_eV": "How far joining raises the film's levels against the substrate's, from where a common vacuum level puts them."}, "search": ["the learned potential PET-MAD, with D3's dispersion, relaxed 32 placings of 2 pairs of endings, and has a work of separation of 1.72 J/m² for this one", "YScO₃ ends, before relaxing and in one cell of its face, in Y, O₂ at 0.5 Å, O at 0.9 Å, Sc₂ at 1.5 Å (the cut goes through a plane of YO₃, and leaves it partly filled, with O₂)", "MgTi₂O₅ ends, before relaxing and in one cell of its face, in O₂, MgTi₂O at 0.5 Å, O₂ at 0.9 Å, O₂ at 1.3 Å"], "other_endings": ["in the same DFT with YScO₃ ending in O₂, YO at 0.7 Å, Sc₂ at 1.4 Å, YO at 2.1 Å (the cut goes through a plane of YO₃, and leaves it partly filled, with O₂), which ranks 0.27 J/m² behind: valence offset −0.26 eV, conduction offset −2.11 eV, dipole +0.04 eV and work of separation 1.45 J/m², with a bare ionisation energy of 7.58 eV for YScO₃ and Ti–O nearest across (its joined cell's furthest atom, of O, moved 0.74 Å)"], "bonding": "shortest distance across 1.78 Å (Ti–O, the film's atom first); contacts within 1.17 times their covalent radii and 0.7 Å of both atoms' shortest: Ti–O 3.8 per nm² at 1.78–1.97 Å, O–Sc 3.8 per nm² at 2.14–2.22 Å, O–Y 5.7 per nm² at 2.39–2.49 Å", "structure": {"cell_A": [[5.417, 0.0, 0.0], [0.0, 9.741, 0.0], [0.0, 0.0, 51.84]], "symbols": "Y O O O Sc Sc O Y O O O O Y O Sc Sc O Y O O O O Y O Sc Sc O Y O O O O Y O Sc Sc O Y O O O O Y O Sc Sc O Y O O O O Y O Sc Sc O Y O O O O Y O Sc Sc O Y O O O O Y O Sc Sc O O O Y O O O Mg Ti Ti O O O O Ti Ti Mg O O O O O O Mg Ti Ti O O O O Ti Ti Mg O O O O O O Mg Ti Ti O O O O Ti Ti Mg O O O O O O Mg Ti Ti O O O O Ti Ti Mg O O O O O O Mg Ti Ti O O O O Ti Ti Mg O O O O O O Mg Ti Ti O O O O Ti Ti Mg O O O", "substrate_atoms": 80, "positions_from_the_learned_potential_A": [[5.35, 0.51, 6.59], [0.87, 8.28, 6.67], [3.27, 0.29, 6.75], [4.7, 2.63, 7.09], [2.88, 2.09, 7.76], [0.09, 6.87, 7.79], [1.1, 0.92, 8.34], [2.49, 8.78, 8.46], [2.05, 3.75, 8.54], [4.57, 5.41, 8.87], [1.66, 6.72, 8.92], [4.66, 8.28, 8.98], [5.42, 3.35, 9.07], [3.74, 1.37, 9.41], [5.42, 0.3, 10.06], [2.77, 5.18, 9.84], [1.65, 8.97, 10.56], [0.11, 6.92, 10.85], [0.69, 2.08, 10.88], [3.75, 3.74, 11.06], [1.1, 4.94, 11.17], [3.41, 6.6, 11.37], [2.81, 1.74, 11.43], [4.37, 9.48, 11.71], [2.71, 8.38, 12.26], [0.0, 3.51, 12.26], [1.03, 7.31, 12.84], [2.61, 5.32, 13.13], [2.01, 0.43, 13.16], [4.39, 2.05, 13.37], [1.68, 3.3, 13.47], [4.71, 4.92, 13.68], [5.31, 0.02, 13.71], [3.73, 7.78, 14.0], [0.0, 6.71, 14.58], [2.71, 1.84, 14.58], [1.68, 5.63, 15.16], [0.1, 3.65, 15.44], [0.7, 8.49, 15.47], [3.73, 0.37, 15.69], [1.03, 1.62, 15.78], [3.41, 3.24, 16.0], [2.81, 8.09, 16.03], [4.39, 6.11, 16.31], [2.71, 5.03, 16.89], [0.0, 0.16, 16.89], [1.03, 3.95, 17.47], [2.61, 1.97, 17.75], [2.01, 6.82, 17.78], [4.39, 8.44, 18.0], [1.68, 9.68, 18.1], [4.71, 1.56, 18.31], [5.31, 6.41, 18.34], [3.73, 4.43, 18.62], [0.0, 3.35, 19.2], [2.71, 8.22, 19.2], [1.69, 2.32, 19.81], [0.09, 0.28, 20.08], [0.71, 5.12, 20.09], [3.81, 6.77, 20.23], [1.05, 8.01, 20.46], [3.38, 9.63, 20.58], [2.84, 4.82, 20.62], [4.38, 2.69, 20.88], [2.74, 1.64, 21.45], [0.02, 6.48, 21.61], [0.98, 0.71, 22.1], [2.57, 8.32, 22.36], [2.18, 3.23, 23.09], [4.33, 4.93, 22.33], [1.88, 6.17, 22.56], [4.6, 7.8, 22.94], [5.35, 2.89, 22.93], [3.8, 0.99, 23.05], [5.32, 9.49, 23.76], [3.0, 5.03, 23.82], [1.75, 8.97, 24.27], [0.33, 1.53, 24.8], [4.85, 4.21, 24.68], [2.5, 1.29, 24.78], [1.96, 0.7, 45.25], [1.95, 4.51, 45.25], [1.01, 7.48, 45.12], [1.03, 2.61, 44.85], [0.54, 5.71, 44.57], [0.55, 9.25, 44.57], [4.95, 1.27, 44.64], [4.95, 3.94, 44.64], [4.17, 8.82, 44.06], [4.17, 6.14, 44.07], [3.34, 4.42, 43.94], [3.34, 0.79, 43.94], [2.83, 7.48, 43.54], [2.56, 2.61, 43.53], [1.59, 9.18, 43.09], [1.59, 5.77, 43.09], [3.56, 0.74, 41.91], [3.55, 4.47, 41.91], [2.7, 7.48, 41.51], [2.52, 2.61, 41.5], [1.87, 5.68, 41.18], [1.87, 9.27, 41.18], [1.05, 1.29, 40.98], [1.05, 3.92, 40.97], [0.21, 8.8, 40.58], [0.21, 6.16, 40.58], [4.81, 4.4, 40.37], [4.81, 0.82, 40.38], [4.18, 7.48, 40.16], [4.0, 2.61, 40.07], [3.09, 9.33, 39.72], [3.09, 5.63, 39.72], [4.98, 0.75, 38.46], [4.97, 4.46, 38.45], [4.08, 7.48, 38.11], [3.89, 2.61, 38.02], [3.26, 5.69, 37.81], [3.26, 9.27, 37.81], [2.47, 1.28, 37.52], [2.47, 3.93, 37.51], [1.58, 8.8, 37.22], [1.58, 6.15, 37.22], [0.79, 4.4, 36.93], [0.79, 0.82, 36.94], [0.16, 7.48, 36.72], [5.39, 2.61, 36.63], [4.49, 9.33, 36.28], [4.49, 5.63, 36.28], [0.96, 0.75, 35.02], [0.95, 4.46, 35.01], [0.06, 7.48, 34.67], [5.28, 2.61, 34.58], [4.65, 5.69, 34.37], [4.66, 9.27, 34.37], [3.87, 1.28, 34.08], [3.86, 3.93, 34.07], [2.97, 8.8, 33.78], [2.97, 6.15, 33.78], [2.18, 4.4, 33.49], [2.19, 0.82, 33.5], [1.56, 7.48, 33.28], [1.37, 2.61, 33.19], [0.47, 9.33, 32.84], [0.46, 5.63, 32.84], [2.35, 0.75, 31.58], [2.35, 4.46, 31.57], [1.45, 7.48, 31.23], [1.26, 2.61, 31.14], [0.65, 5.67, 30.9], [0.61, 9.26, 30.99], [5.29, 1.28, 30.6], [5.25, 3.92, 30.58], [4.36, 8.78, 30.45], [4.39, 6.15, 30.32], [3.58, 4.42, 30.01], [3.63, 0.81, 30.05], [2.97, 7.44, 29.87], [2.76, 2.61, 29.76], [1.9, 9.31, 29.49], [1.84, 5.66, 29.35], [3.82, 0.67, 28.19], [3.66, 4.46, 28.06], [2.89, 7.51, 27.73], [2.62, 2.63, 27.8], [1.99, 5.63, 27.35], [2.03, 9.19, 27.7], [1.55, 1.17, 26.97], [1.17, 3.88, 27.09], [0.35, 8.79, 27.31], [0.33, 6.12, 26.71], [4.87, 4.37, 26.44], [5.09, 0.92, 26.58], [4.42, 7.56, 26.46], [3.98, 2.46, 26.38], [4.07, 9.43, 25.59], [3.14, 5.71, 25.84]], "relaxed_positions_A": [[5.35, 0.51, 6.59], [0.87, 8.28, 6.67], [3.27, 0.29, 6.75], [4.7, 2.63, 7.09], [2.88, 2.09, 7.76], [0.09, 6.87, 7.79], [1.1, 0.92, 8.34], [2.49, 8.78, 8.46], [2.05, 3.75, 8.54], [4.57, 5.41, 8.87], [1.66, 6.72, 8.92], [4.66, 8.28, 8.98], [5.42, 3.35, 9.07], [3.74, 1.37, 9.41], [5.42, 0.3, 10.06], [2.77, 5.18, 9.84], [1.65, 8.97, 10.56], [0.11, 6.92, 10.85], [0.69, 2.08, 10.88], [3.75, 3.74, 11.06], [1.1, 4.94, 11.17], [3.41, 6.6, 11.37], [2.81, 1.74, 11.43], [4.37, 9.48, 11.71], [2.71, 8.38, 12.26], [0.0, 3.51, 12.26], [1.03, 7.31, 12.84], [2.61, 5.32, 13.13], [2.01, 0.43, 13.16], [4.39, 2.05, 13.37], [1.68, 3.3, 13.47], [4.71, 4.92, 13.68], [5.31, 0.02, 13.71], [3.73, 7.78, 14.0], [0.0, 6.71, 14.58], [2.71, 1.84, 14.58], [1.68, 5.63, 15.16], [0.1, 3.65, 15.44], [0.7, 8.49, 15.47], [3.73, 0.37, 15.69], [1.03, 1.62, 15.78], [3.41, 3.24, 16.0], [2.81, 8.09, 16.03], [4.39, 6.11, 16.31], [2.71, 5.03, 16.89], [0.0, 0.16, 16.89], [1.03, 3.95, 17.47], [2.61, 1.97, 17.75], [2.01, 6.82, 17.78], [4.39, 8.44, 18.0], [1.68, 9.68, 18.1], [4.71, 1.56, 18.31], [5.31, 6.41, 18.34], [3.73, 4.43, 18.62], [0.0, 3.35, 19.2], [2.71, 8.22, 19.2], [1.68, 2.32, 19.82], [0.09, 0.29, 20.07], [0.71, 5.11, 20.1], [3.81, 6.77, 20.25], [1.05, 8.01, 20.47], [3.39, 9.63, 20.59], [2.84, 4.81, 20.62], [4.38, 2.69, 20.88], [2.74, 1.63, 21.45], [0.03, 6.47, 21.62], [0.98, 0.71, 22.11], [2.58, 8.32, 22.36], [2.19, 3.23, 23.11], [4.34, 4.91, 22.33], [1.89, 6.16, 22.55], [4.6, 7.78, 22.96], [5.35, 2.88, 22.93], [3.8, 0.97, 23.06], [5.32, 9.47, 23.75], [3.01, 5.03, 23.82], [1.75, 8.97, 24.27], [0.33, 1.52, 24.8], [4.86, 4.2, 24.68], [2.5, 1.29, 24.78], [1.95, 0.7, 45.26], [1.94, 4.52, 45.25], [1.0, 7.48, 45.12], [1.02, 2.61, 44.86], [0.53, 5.71, 44.57], [0.54, 9.25, 44.58], [4.94, 1.27, 44.65], [4.94, 3.94, 44.64], [4.16, 8.82, 44.07], [4.16, 6.14, 44.07], [3.33, 4.42, 43.94], [3.33, 0.8, 43.94], [2.82, 7.48, 43.54], [2.55, 2.61, 43.53], [1.58, 9.18, 43.1], [1.58, 5.78, 43.1], [3.55, 0.74, 41.92], [3.54, 4.47, 41.92], [2.69, 7.48, 41.51], [2.51, 2.61, 41.5], [1.86, 5.69, 41.18], [1.86, 9.27, 41.18], [1.04, 1.29, 40.98], [1.04, 3.92, 40.97], [0.2, 8.8, 40.58], [0.2, 6.16, 40.59], [4.8, 4.4, 40.37], [4.8, 0.82, 40.38], [4.17, 7.48, 40.16], [3.99, 2.61, 40.07], [3.08, 9.33, 39.73], [3.08, 5.63, 39.73], [4.97, 0.76, 38.46], [4.97, 4.46, 38.46], [4.07, 7.48, 38.12], [3.88, 2.61, 38.03], [3.25, 5.69, 37.81], [3.25, 9.27, 37.81], [2.46, 1.28, 37.52], [2.46, 3.94, 37.52], [1.57, 8.81, 37.22], [1.57, 6.15, 37.23], [0.78, 4.4, 36.93], [0.78, 0.82, 36.94], [0.15, 7.48, 36.72], [5.38, 2.61, 36.63], [4.48, 9.33, 36.29], [4.48, 5.63, 36.29], [0.95, 0.76, 35.02], [0.94, 4.46, 35.02], [0.05, 7.48, 34.68], [5.27, 2.61, 34.59], [4.64, 5.69, 34.37], [4.65, 9.27, 34.37], [3.86, 1.28, 34.08], [3.85, 3.94, 34.08], [2.96, 8.81, 33.78], [2.96, 6.15, 33.79], [2.17, 4.4, 33.49], [2.18, 0.82, 33.5], [1.55, 7.48, 33.28], [1.36, 2.61, 33.19], [0.46, 9.33, 32.85], [0.46, 5.63, 32.85], [2.34, 0.76, 31.58], [2.34, 4.46, 31.58], [1.44, 7.48, 31.24], [1.25, 2.61, 31.15], [0.64, 5.68, 30.91], [0.61, 9.26, 30.99], [5.28, 1.29, 30.6], [5.24, 3.92, 30.58], [4.36, 8.78, 30.45], [4.38, 6.16, 30.33], [3.57, 4.42, 30.02], [3.62, 0.81, 30.05], [2.96, 7.45, 29.86], [2.77, 2.61, 29.78], [1.89, 9.31, 29.49], [1.83, 5.67, 29.36], [3.8, 0.68, 28.19], [3.66, 4.46, 28.08], [2.88, 7.51, 27.73], [2.62, 2.63, 27.8], [1.98, 5.62, 27.36], [2.02, 9.19, 27.69], [1.55, 1.18, 26.98], [1.16, 3.88, 27.11], [0.35, 8.8, 27.29], [0.33, 6.13, 26.72], [4.86, 4.38, 26.45], [5.09, 0.92, 26.57], [4.41, 7.56, 26.47], [3.99, 2.47, 26.39], [4.07, 9.42, 25.59], [3.14, 5.69, 25.85]], "largest_force_eV_per_A": 0.007}, "notes_on_the_results": {"warnings": ["YScO₃'s bare levels, and so the dipole, are those of its partly filled plane, and may be far from a real surface's. So may the line-up, where the crystals hardly bond.", "The joined cell has rearranged, moving an atom of O in YScO₃ by 1.4 Å, and another search could end elsewhere."]}, "run_times": ["structure search with the learned potential PET-MAD and D3 (176 atoms): 344 s on 16 vCPUs (Intel Xeon).", "r²SCAN+rVV10 potentials and edges of a bulk crystal in our DFT code, 2 runs (16 to 20 atoms): 13 to 15 s each on 16 vCPUs (AMD EPYC, Intel Xeon).", "HSE06 band edges of a bulk crystal in our DFT code (20 atoms): 14 s on 60 vCPUs (AMD EPYC).", "HSE06 band edges of a bulk crystal in our DFT code (16 atoms): 21 s on 16 vCPUs (Intel Xeon).", "r²SCAN+rVV10 relaxation of a slab in our DFT code, 5 runs (80 to 176 atoms): 92 to 610 s each on 16 vCPUs (AMD EPYC).", "r²SCAN+rVV10 single point of a slab in our DFT code, 5 runs (80 to 176 atoms): 44 to 222 s each on 16 vCPUs (AMD EPYC, Intel Xeon)."]}